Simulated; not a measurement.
{"film": "amorphous In–Ga–Zn oxide (In:Ga:Zn = 3:2:1)", "defect": "one added F", "series": "Added F atoms in amorphous In–Ga–Zn oxide (In:Ga:Zn = 3:2:1), from site to site", "method": "Plane-wave PAW DFT in our DFT code, at the one k-point (¼, ¼, ¼) and at the film's own fixed lattice. r²SCAN found the structures, with the middle of a smooth cutoff at 330 eV in the searches and then at 540 eV. HSE06, DD-PBE0 and HISS are single points at those structures, at 510 eV. DD-PBE0 has 1/ε∞ = 0.267 of exact exchange, by the film's calculated ε∞, and HISS is a double range-separated hybrid. An even number of electrons was relaxed without spin, and then tested for a lower magnetic state in r²SCAN, but not in the hybrids. \"HSE06, relaxed\" is no single point, but has each structure converged again in HSE06. At each charge DFT relaxed starting structures about the site. Where a first round of those gave a form of the wanted sort, with an even number of electrons, a learned potential proposed more. The lowest form of that sort was taken, which needn't be the lowest in the cell. Where hops were searched, it then settled, step by step, into any lower minimum that it reaches with its charge kept, either over less than 0.2 eV or, if that minimum is no hop away, by a way no higher than its lowest hop. The film wasn't annealed about it. Only the ion F⁻ was searched, between the film's atoms or in the place of an O that it pushes out. The first starts lay within about 3.5 Å of the chosen O, and were followed wherever they relaxed to. A hop moves the defect by over 1.5 Å, or changes which anions are bonded to each other. It keeps its charge all the way, and in r²SCAN has a barrier back of at least 0.15 eV. Ways on which the charge leaves for a band weren't aimed at, and don't count. A move of under 2.5 Å counts only if the ion both loses a metal and gains one. Changing places with an O was hardly searched. A hop may only cross the void that it's in, and leaving that can take several times as much, so the lowest doesn't show how mobile it is. A hop's barrier is r²SCAN's highest saddle over the start, with no zero-point energy or correction for images. Where it has several, those within 0.1 eV of that one were tested too, and some lower ones, as where its prefactor is large. Its rate adds the waiting time over any of them that lengthens the wait by a quarter or more in some method. An untested one may still be the slowest. A rate is along that one way, and counts no time in any minimum but the start. A hop's end may fall further. A single hop may be undone, so these aren't the activation energies of diffusion. Climbing-image nudged elastic bands (NEBs) ran towards the likeliest neighbouring minima. A saddle was sought at each hump, and any that converged was relaxed down both sides, until saddles, or NEBs with no hump, joined the two ends, or a few rounds had run. The lowest hops found are given, with each sort of end in turn. Rates are from harmonic transition-state theory with quantum modes and no thermal expansion, times Skodje and Truhlar's tunnelling factor for a parabolic barrier. A prefactor is one saddle's rate divided by exp(−barrier/kT), so it includes the zero-point energy, which the barrier leaves out. Every method's rate has r²SCAN's prefactor, in which any other mode within 15 cm⁻¹ of zero counts as 15. The modes are the whole cell's, at the lower cutoff. Structures and charges are r²SCAN's. A way that was still unjoined after a few rounds of NEBs was dropped, unless those put it under every joined hop, in which case more were run. In, Ga and Zn count as bonded to O, F or N within 2.65, 2.35 and 2.5 Å, and to Cl within 0.35 more. Two anions are bonded within 2.1 Å, or 2.3 with Cl. A metal's count of O leaves out an added O₂. Its bond to O is broken or made if it passes that length by 0.15 Å on both sides.", "film's_making": "The film is modelled by 8 cubic, periodic and stoichiometric cells of 174 atoms, with no surface and no hydrogen of their own. A learned potential cooled each from a melt, at 10 K/ps from 1,900 to 700 K, at no pressure. r²SCAN relaxed the cells to zero pressure, though a cube keeps a shear stress of about 1 GPa, and aged them: it put a vacancy (neutral, and +2) or a proton at each O, or a hydride beside each metal atom, relaxed, undid that and relaxed again, and kept any form that was over 0.04 eV lower with no O–O or metal–metal bond. A wider search can still find lower ones. A sputtered or ALD film isn't made so, and its structure may differ.", "known_errors": "At 14 sites of seven such defects in two compositions, r²SCAN's search was repeated with about twice the starts and paths. Two, of F and Cl in an O's place, found lower starts and hadn't ended. Of the others' 14 lowest barriers, eight stayed within 0.05 eV, and six fell, by 3 to 23%, so a lower hop is often missed. Converged again in cells four times as large, in r²SCAN at the lower cutoff, 13 barriers moved by 0.06 eV (root mean square; 4% of their mean), and one of them by about 20%. Another, which moves 26 atoms, didn't converge there. At the same structures, 94 r²SCAN barriers, none of them O₂'s, differed in VASP by 0.05 eV (root mean square; 4% of their mean), and the oxide ion's by 9%. Against the RPA at the same structures, 131 barriers of F, Cl, N₂ and the oxide ion differed by 8% in r²SCAN, 4% in HSE06, 5% in DD-PBE0 and 14% in HISS (root mean squares, over their mean of 1.3 eV). These defects' prefactors weren't tested, and nor was the harmonic approximation.", "lab_check": "We know of no measured barrier or rate that is surely this defect's, so these values are unchecked.", "cell": {"atoms": "In36 Ga24 Zn12 O102", "side_Å": 13.09, "film's_density_g/cm³": 6.15}, "site": "cell 6, site 150, an O that was chosen at random, apart from its cell's others", "charges": [{"charge": "−1", "start": {"it_is": "a fluoride ion", "its_anions": [{"atom": "F", "its_metals_(and_how_many_O_each_has)": "In at 2.17 Å (5 O), In at 2.17 Å (5 O)", "Bader_charge_e": -0.81}]}, "search": "21 relaxations at neighbouring places, 28 NEBs and 31 saddles, some of which may be the same", "hops": [{"hop": "F moves to another place", "its_move_Å": 3.3, "its_metals": {"kept": "none", "lost": "In2", "gained": "GaZn"}, "saddles_on_the_way": 1, "film's_change": {"furthest_move": "F by 3.30 Å", "move_over_0.5_Å": "1 F and 4 O", "bonds_broken": "1 In–O and 2 Ga–O", "bonds_made": "2 In–O"}, "saddle": {"its_unstable_mode_moves_most": "F", "its_anions": [{"atom": "F", "its_metals_(and_how_many_O_each_has)": "Ga at 2.07 Å (4 O), In at 2.25 Å (5 O)", "Bader_charge_e": -0.82}], "atoms_within_3.5_Å_of_the_moving_F_xyz": "F 0.00 0.00 0.00; Ga -1.35 1.16 1.05; In 0.72 1.48 -1.53; O -0.39 2.43 -0.01; O 1.58 -0.95 -1.69; Zn 0.77 -0.79 2.31; O -0.67 -2.53 -0.02; O -2.61 -0.15 0.53; O -0.67 0.40 2.57; Ga 0.33 -2.27 -1.53; Ga 2.78 -1.02 -0.25; O 2.47 1.73 -0.31; O 2.61 -0.58 1.55; Ga -2.39 -1.96 0.32", "imaginary_wavenumber_cm⁻¹": 80}, "end": {"it_is": "a fluoride ion", "its_anions": [{"atom": "F", "its_metals_(and_how_many_O_each_has)": "Ga at 1.96 Å (4 O), Zn at 1.97 Å (4 O)", "Bader_charge_e": -0.8}]}, "end_over_the_start_eV": {"r²SCAN": 1.08, "HSE06": 1.06, "DD-PBE0": 1.06, "HISS": 1.08, "HSE06, relaxed": 1.09}, "barrier_eV": {"r²SCAN": 1.53, "HSE06": 1.57, "DD-PBE0": 1.58, "HISS": 1.68, "HSE06, relaxed": 1.56}, "barrier's_range_across_methods": {"eV": 0.15, "percent_of_their_mean": 9}, "zero-point_change_eV": -0.03, "rates": {"100 °C": {"prefactor_THz": 78.0, "log10_of_the_rate_per_second": {"r²SCAN": -6.8, "HSE06": -7.3, "DD-PBE0": -7.4, "HISS": -8.8, "HSE06, relaxed": -7.2}, "range_in_decades": 2.0}, "250 °C": {"prefactor_THz": 76.0, "log10_of_the_rate_per_second": {"r²SCAN": -0.9, "HSE06": -1.2, "DD-PBE0": -1.3, "HISS": -2.3, "HSE06, relaxed": -1.2}, "range_in_decades": 1.4}, "400 °C": {"prefactor_THz": 76.0, "log10_of_the_rate_per_second": {"r²SCAN": 2.4, "HSE06": 2.1, "DD-PBE0": 2.0, "HISS": 1.3, "HSE06, relaxed": 2.2}, "range_in_decades": 1.1}}}, {"hop": "F moves to another place", "its_move_Å": 4.31, "its_metals": {"kept": "none", "lost": "In2", "gained": "In2"}, "saddles_on_the_way": 2, "film's_change": {"furthest_move": "F by 4.31 Å", "move_over_0.5_Å": "1 F and 3 O", "bonds_broken": "1 In–O and 1 Ga–O", "bonds_made": "2 In–O"}, "saddle": {"its_unstable_mode_moves_most": "F", "its_anions": [{"atom": "F", "its_metals_(and_how_many_O_each_has)": "Ga at 2.24 Å (4 O), In at 2.27 Å (5 O), In at 2.29 Å (4 O)", "Bader_charge_e": -0.81}], "atoms_within_3.5_Å_of_the_moving_F_xyz": "F 0.00 0.00 0.00; Ga -1.19 -1.75 0.76; In -0.55 -0.33 -2.18; In -0.62 2.18 0.33; O -0.27 -1.06 2.20; O -0.54 1.76 -1.72; O -1.84 -1.56 -0.94; Ga 1.54 -0.64 2.00; O 2.66 0.27 0.85; O 0.90 -1.83 -2.25; O 1.08 2.30 1.70", "imaginary_wavenumber_cm⁻¹": 50}, "end": {"it_is": "a fluoride ion", "its_anions": [{"atom": "F", "its_metals_(and_how_many_O_each_has)": "In at 2.14 Å (4 O), In at 2.25 Å (5 O)", "Bader_charge_e": -0.8}]}, "end_over_the_start_eV": {"r²SCAN": 0.6, "HSE06": 0.53, "DD-PBE0": 0.51, "HISS": 0.38, "HSE06, relaxed": 0.54}, "barrier_eV": {"r²SCAN": 1.65, "HSE06": 1.59, "DD-PBE0": 1.58, "HISS": 1.52, "HSE06, relaxed": 1.62}, "barrier's_range_across_methods": {"eV": 0.13, "percent_of_their_mean": 8}, "zero-point_change_eV": 0.03, "rates": {"100 °C": {"prefactor_THz": 6.3, "log10_of_the_rate_per_second": {"r²SCAN": -9.5, "HSE06": -8.7, "DD-PBE0": -8.5, "HISS": -7.8, "HSE06, relaxed": -9.1}, "range_in_decades": 1.7}, "250 °C": {"prefactor_THz": 8.2, "log10_of_the_rate_per_second": {"r²SCAN": -3.0, "HSE06": -2.4, "DD-PBE0": -2.3, "HISS": -1.7, "HSE06, relaxed": -2.7}, "range_in_decades": 1.2}, "400 °C": {"prefactor_THz": 9.2, "log10_of_the_rate_per_second": {"r²SCAN": 0.6, "HSE06": 1.1, "DD-PBE0": 1.1, "HISS": 1.6, "HSE06, relaxed": 0.8}, "range_in_decades": 0.9}}}], "barriers_of_the_other_hops_that_were_found,_in_r²SCAN_at_the_lower_cutoff_eV": [1.75, 1.85, 1.89, 2.52, 2.57]}], "note_on_the_runs": "A run of rough relaxations has up to four, with the time of all and the steps of the longest.", "run_times": ["rough r²SCAN relaxations of a search, in our DFT code, 6 runs (175 atoms): 238 to 2,227 s each on 4 vCPUs (AMD EPYC, Intel Xeon).", "rough r²SCAN bands, with their saddles and descents, in our DFT code, 28 runs (175 atoms): 523 to 6,201 s each on 4 vCPUs (AMD EPYC, AMD EPYC 9755, Intel Xeon).", "r²SCAN saddle search and single point, in our DFT code, 2 runs (175 atoms): 273 to 353 s each on 8 vCPUs (Intel Xeon).", "single points in HSE06, DD-PBE0, HISS, with the search for lower states, in our DFT code, 2 runs (175 atoms): 40 to 41 s each on one H100.", "HSE06 saddle search and single point, in our DFT code, 2 runs (175 atoms): 1,350 to 1,860 s each on 16 vCPUs (AMD EPYC 9755).", "r²SCAN relaxation and single point, in our DFT code, 2 runs (175 atoms): 214 to 227 s each on 8 vCPUs (AMD EPYC).", "HSE06 relaxation and single point, in our DFT code, 2 runs (175 atoms): 794 to 977 s each on 16 vCPUs (Intel Xeon 6975P-C, Intel Xeon Platinum 8488C).", "the whole cell's rough r²SCAN force constants, by finite differences, in our DFT code, 3 runs (175 atoms): 221 to 226 s each on one H100.", "single points in HSE06, DD-PBE0, HISS, with the search for lower states, in our DFT code, 2 runs (175 atoms): 1,340 to 1,382 s each on 16 vCPUs (Intel Xeon 6975P-C)."]}